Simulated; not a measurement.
{"property": "ideal tensile strength", "host": "W", "host_structure": "bcc", "load": "tension along [1 0 0]", "guest": "Bi on 1 of 16 W sites", "cell": "W15Bi", "series": ["The ideal strength of bcc W in tension along [1 0 0], with a guest on 1 of 16 W sites", "The ideal strength of bcc W in tension along [1 0 0], by its share of Bi on W sites"], "definition": "The crystal is stretched along [1 0 0], which is z, with its atoms and the other five stresses relaxed. The x axis is along [0 1 0]. The guests form an ordered, neutral superlattice, whether or not so much would dissolve. Its planes of guests can set the peak, so a random solution's strength may be quite different. The ideal strength is the first peak of the true stress against the engineering strain, along a path that keeps the cell's periodicity and the symmetry that the load leaves. It is an upper bound for a crystal with no defects, and real ones usually fail far below it.", "method": "r²SCAN, PBEsol and RPBE each relaxed the crystal and followed its own path, in VASP 6.6.1 (a patched build), in a cell of 16 atoms with 432 k-points and Methfessel–Paxton smearing of 0.2 eV. All values are from plane waves to 600 eV and the PAW datasets W_sv_GW and Bi_d_GW. Stresses were corrected for the basis's Pulay stress. An optimiser of ours relaxed whatever the load's symmetry leaves free, until what was left should change the stress by about 1% or 0.02 GPa, though a point, even the peak, can be some 6% high where the crystal is about to give way. The highest point was then nudged, within that symmetry, and relaxed again more tightly. A fall of under 2% or 0.12 GPa isn't counted as a peak. The peak is the highest calculated point, so its strain can be off by half a step, and its stress can be about 2% low. The runs had no spin, and at the highest stress a start from parallel moments found no lower state. With no load, the cell was also relaxed from a shake, which found nothing over 0.015 eV lower. The pure host's path, on its own usual k-mesh, was tested near its highest stress, and further back if it was unstable there. The test took the phonons by finite displacements (Phonopy), at the 32 wavevectors of a supercell of 32 atoms with 216 k-points, and long waves in every direction from the elastic constants under that stress. It misses instabilities at other wavevectors, and any that has healed by that strain. Wavevectors are in the conventional cell's reciprocal vectors. There is no spin–orbit coupling, zero-point motion or temperature.", "known_errors": "Values of this sort haven't been checked against measurements. In a sample of cases, a finer k-mesh with less smearing moved most peaks by under 1%, but several metals' by up to 7%. Where a curve pauses, the mesh can also decide whether that pause counts as the first peak, and so change the value severalfold. Single points in a second code, our DFT code, on the same structures gave most peak stresses within 2%, and all over 1 GPa within 6%. A metal's first slope is less certain than its peak. In tests of a metal with a guest, the finer mesh moved changes from the pure host of under 20% by up to 2 percentage points, so a smaller change means little.", "peak_stress_GPa": {"r2SCAN": 23.2, "PBEsol": 21.0, "RPBE": 19.2}, "agreement": "The methods span 4 GPa, or 19% of their mean size.", "strain_at_the_peak_percent": {"r2SCAN": 15.0, "PBEsol": 15.0, "RPBE": 15.0}, "how_the_path_ends": {"r2SCAN, PBEsol and RPBE": "The stress passes through a smooth peak."}, "earlier_instability": "Whether a distortion that the path forbids sets in earlier wasn't tested. In r²SCAN, in the pure host, no tested phonon or long wave is clearly unstable at a strain of 12.5%, where the stress is 96% of its highest.", "pure_host_peak_stress_on_the_same_k_points_GPa": {"r2SCAN": 32.3, "PBEsol": 29.8, "RPBE": 27.4}, "change_from_the_pure_host_percent": {"r2SCAN": -28.3, "PBEsol": -29.4, "RPBE": -29.9}, "agreement_on_the_change": "The methods agree on the sign. They span 1.6 percentage points, or 5% of their mean size.", "unstrained_crystal": {"space_group": "Pm-3m (221)", "conventional_cell_to_which_the_indices_refer_as_a_mean_over_the_supercell": {"r2SCAN": {"a_ang": 3.192}, "PBEsol": {"a_ang": 3.179}, "RPBE": {"a_ang": 3.223}}, "volume_that_the_guest_adds_good_to_about_1_r2SCAN_ang3": 6.1, "structure_r2SCAN": {"cell_ang": [[0.0, 6.384, 0.0], [6.384, 0.0, 0.0], [0.0, 0.0, -6.384]], "atoms_ang": ["W 1.633 4.752 -4.752", "W 4.752 1.633 -4.752", "W 0.000 0.000 -3.192", "W 1.633 1.633 -1.633", "W 3.192 0.000 0.000", "W 0.000 3.192 0.000", "W 1.633 1.633 -4.752", "W 3.192 3.192 -3.192", "W 4.752 1.633 -1.633", "W 1.633 4.752 -1.633", "W 3.192 3.192 0.000", "W 4.752 4.752 -4.752", "W 0.000 3.192 -3.192", "W 3.192 0.000 -3.192", "W 4.752 4.752 -1.633", "Bi 0.000 0.000 0.000"]}}, "path_r2SCAN": {"columns": ["strain_percent", "stress_GPa", "energy_meV_per_atom", "volume_change_percent", "strain_along_x_percent", "strain_along_y_percent", "the_W–W_bond_that_stretches_most_ang"], "rows": ["0.0 | 0.0 | 0.0 | 0.0 | 0.0 | 0.0 | 3.265", "1.0 | 3.16 | 1.6 | 0.4 | -0.3 | -0.3 | 3.302", "2.5 | 7.45 | 9.7 | 0.9 | -0.8 | -0.8 | 3.358", "5.0 | 13.5 | 35.9 | 1.8 | -1.6 | -1.6 | 3.454", "7.5 | 18.2 | 74.7 | 2.6 | -2.3 | -2.3 | 3.553", "10.0 | 21.1 | 122.2 | 3.2 | -3.1 | -3.1 | 3.653", "12.5 | 22.6 | 173.9 | 3.7 | -4.0 | -4.0 | 3.757", "15.0 | 23.2 | 227.3 | 4.1 | -4.8 | -4.8 | 3.86", "17.5 | 23.0 | 279.9 | 4.4 | -5.7 | -5.7 | 3.963", "20.0 | 20.4 | 329.0 | 4.2 | -6.8 | -6.8 | 4.026"]}, "path_PBEsol_strain_percent_and_stress_GPa": "0.0 0.0; 1.0 3.02; 2.5 7.13; 5.0 12.9; 7.5 17.2; 10.0 20.0; 12.5 20.9; 15.0 21.0; 16.2 20.8; 17.5 20.0", "path_RPBE_strain_percent_and_stress_GPa": "0.0 -0.02; 1.0 2.74; 2.5 6.48; 5.0 11.7; 7.5 15.6; 10.0 17.9; 12.5 18.9; 15.0 19.2; 17.5 18.7", "at_the_highest_stress_r2SCAN": {"space_group": "P4/mmm (123)", "stresses_xx_yy_zz_yz_xz_xy_GPa_tension_positive": [0.0, 0.0, 23.2, 0.0, 0.0, 0.0], "bonds_in_the_cell_with_their_lengths_unstrained_and_here_ang": ["4 W–W: 3.27 to 3.86", "2 W–Bi: 3.19 to 3.67", "6 W–W: 3.19 to 3.67", "4 W–W: 3.12 to 3.48", "8 W–W: 2.74 to 2.86", "16 W–W: 2.79 to 2.89", "8 W–Bi: 2.83 to 2.91", "4 more sets", "12 W–W: 3.19 to 3.04", "4 W–Bi: 3.19 to 3.04", "8 W–W: 3.27 to 3.08"], "structure": {"cell_ang": [[0.0, 6.076, 0.0], [6.076, 0.0, 0.0], [0.0, 0.0, -7.342]], "atoms_ang": ["W 1.542 4.534 -5.412", "W 4.534 1.542 -5.412", "W 0.000 0.000 -3.671", "W 1.542 1.542 -1.930", "W 3.038 0.000 0.000", "W 0.000 3.038 0.000", "W 1.542 1.542 -5.412", "W 3.038 3.038 -3.671", "W 4.534 1.542 -1.930", "W 1.542 4.534 -1.930", "W 3.038 3.038 0.000", "W 4.534 4.534 -5.412", "W 0.000 3.038 -3.671", "W 3.038 0.000 -3.671", "W 4.534 4.534 -1.930", "Bi 0.000 0.000 0.000"]}}, "run_times": ["r²SCAN relaxation of the crystal, in VASP, 2 runs (1 atoms): 32 to 237 s each on 16 vCPUs (AMD EPYC).", "r²SCAN relaxations of the crystal with its guest, in VASP (16 atoms): 935 s on 32 vCPUs (Intel Xeon).", "r²SCAN relaxations along the path, in VASP, 3 runs (16 atoms): 1,243 to 1,877 s each on 32 vCPUs (AMD EPYC).", "r²SCAN relaxations along the path, in VASP, 2 runs (1 atoms): 268 to 558 s each on 16 vCPUs (AMD EPYC, Intel Xeon).", "r²SCAN phonons and stiffness of the unstrained crystal, in VASP (32 atoms): 3,227 s on 32 vCPUs (AMD EPYC).", "r²SCAN phonons and stiffness of the strained crystal, in VASP (32 atoms): 3,021 s on 32 vCPUs (AMD EPYC).", "r²SCAN single point at the peak, and a trial of moments, in VASP (16 atoms): 792 s on 32 vCPUs (AMD EPYC).", "PBEsol relaxation of the crystal, in VASP (16 atoms): 334 s on 32 vCPUs (AMD EPYC).", "PBEsol relaxations along the path, in VASP, 2 runs (16 atoms): 1,499 to 1,817 s each on 32 vCPUs (AMD EPYC).", "PBEsol relaxation of the crystal, in VASP (1 atoms): 34 s on 16 vCPUs (Intel Xeon).", "PBEsol relaxations along the path, in VASP (1 atoms): 265 s on 16 vCPUs (AMD EPYC).", "RPBE relaxation of the crystal, in VASP (16 atoms): 295 s on 32 vCPUs (AMD EPYC).", "RPBE relaxations along the path, in VASP, 2 runs (16 atoms): 1,023 to 1,262 s each on 32 vCPUs (AMD EPYC, Intel Xeon).", "RPBE relaxation of the crystal, in VASP (1 atoms): 74 s on 16 vCPUs (AMD EPYC).", "RPBE relaxations along the path, in VASP (1 atoms): 141 s on 16 vCPUs (Intel Xeon)."]}